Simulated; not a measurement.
{"series": "On bare β-Ga₂O₃(010), a reagent converts the oxide: one Ga atom leaves with Cl ligands, and the rest of the reagent stays", "what_changes": "the reagent", "about": "These values are gathered from the members' own records, and the series may have further members that aren't given here. A pair of members is compared in the methods that have both. The methods disagree on it if two put it in opposite orders, each by more than any stated margin, and it's otherwise too close to tell if one is within that margin. Signs are counted likewise. A percentage is null where the mean size is within the margin. Agreement between methods doesn't show that they're right.", "quantities": [{"quantity": "the energy of the conversion, in eV", "methods_and_checks": ["A model of a step in thermal atomic layer etching. Materials and reagents are varied systematically, so this pair needn't be a known or workable etch. Each value is the energy of its equation's right side less the left, so a large positive one is a very unfavourable step. What isn't in square brackets is a gas. Each gas is the one written molecule, though some would condense or form dimers, as those of Al and Ga do strongly. A conversion counts from the free reagent and the bare surface, so it includes the binding of all that stays. The merely adsorbed reagent may lie far lower, so a negative value doesn't show that the oxide is etched. Plane-wave PAW DFT, with no zero-point terms. Learned potentials proposed the structures, r²SCAN+rVV10 converged them, and any other method is a single point on those. RPBE has no dispersion term, so can put a state that dispersion binds, as it does a large adsorbed molecule, far too high. This sort of step hasn't been checked against measurements on surfaces. With two or more ligands on the atom, one search alone can miss a far lower form. "], "members": [{"member": "AlCl₃", "note": "[surface] + AlCl₃ → [converted surface] + GaCl₃. In the converted surface, 1 of the surface's own O has changed site. That state's energy includes this, on which the methods can differ much. The whole face can rebuild to a lower form.", "r²SCAN+rVV10": -1.15, "HSE06-D3(BJ)": -1.33, "rev-vdW-DF2": -1.15, "RPBE": -1.35, "ωB97M-V": -1.15}, {"member": "BCl₃", "note": "[surface] + BCl₃ → [converted surface] + GaCl₃. The whole face can rebuild to a lower form.", "r²SCAN+rVV10": -2.28, "HSE06-D3(BJ)": -2.31, "rev-vdW-DF2": -2.35, "RPBE": -2.58, "ωB97M-V": -2.46}, {"member": "GeCl₄", "note": "[surface] + GeCl₄ → [converted surface, 1 Cl] + GaCl₃. In the converted surface, 1 of the surface's own O has changed site. That state's energy includes this, on which the methods can differ much. The whole face can rebuild to a lower form.", "r²SCAN+rVV10": -1.42, "HSE06-D3(BJ)": -1.63, "rev-vdW-DF2": -1.39, "RPBE": -1.64, "ωB97M-V": -1.57}, {"member": "HfCl₄", "note": "[surface] + HfCl₄ → [converted surface, 1 Cl] + GaCl₃. In the converted surface, 1 of the surface's own O has changed site. That state's energy includes this, on which the methods can differ much. The whole face can rebuild to a lower form.", "r²SCAN+rVV10": -2.09, "HSE06-D3(BJ)": -2.39, "rev-vdW-DF2": -2.12, "RPBE": -2.26, "ωB97M-V": -2.32}, {"member": "NbCl₅", "note": "[surface] + NbCl₅ → [converted surface, 2 Cl] + GaCl₃. In the converted surface, 1 of the surface's own O has changed site. That state's energy includes this, on which the methods can differ much. The whole face can rebuild to a lower form.", "r²SCAN+rVV10": -4.35, "HSE06-D3(BJ)": -4.8, "rev-vdW-DF2": -4.09, "RPBE": -4.1, "ωB97M-V": -4.79}, {"member": "SiCl₄", "note": "[surface] + SiCl₄ → [converted surface, 1 Cl] + GaCl₃. In the converted surface, 2 of the surface's own O have changed site. That state's energy includes this, on which the methods can differ much. The whole face can rebuild to a lower form.", "r²SCAN+rVV10": -3.12, "HSE06-D3(BJ)": -3.34, "rev-vdW-DF2": -2.87, "RPBE": -2.72, "ωB97M-V": -3.28}, {"member": "SnCl₄", "note": "[surface] + SnCl₄ → [converted surface, 1 Cl] + GaCl₃. The whole face can rebuild to a lower form.", "r²SCAN+rVV10": -0.65, "HSE06-D3(BJ)": -0.67, "rev-vdW-DF2": -0.55, "RPBE": -0.28, "ωB97M-V": -0.65}, {"member": "TaCl₅", "note": "[surface] + TaCl₅ → [converted surface, 2 Cl] + GaCl₃. In the converted surface, 1 of the surface's own O has changed site. That state's energy includes this, on which the methods can differ much. The whole face can rebuild to a lower form.", "r²SCAN+rVV10": -4.32, "HSE06-D3(BJ)": -4.69, "rev-vdW-DF2": -4.03, "RPBE": -3.98, "ωB97M-V": -4.63}, {"member": "TiCl₄", "note": "[surface] + TiCl₄ → [converted surface, 1 Cl] + GaCl₃. The whole face can rebuild to a lower form.", "r²SCAN+rVV10": -2.03, "HSE06-D3(BJ)": -2.27, "rev-vdW-DF2": -1.93, "RPBE": -1.8, "ωB97M-V": -2.28}, {"member": "WCl₆", "note": "[surface] + WCl₆ → [converted surface, 3 Cl] + GaCl₃. In the converted surface, 2 of the surface's own O have changed site. That state's energy includes this, on which the methods can differ much. The whole face can rebuild to a lower form.", "r²SCAN+rVV10": -6.11, "HSE06-D3(BJ)": -6.6, "rev-vdW-DF2": -5.71, "RPBE": -5.8, "ωB97M-V": -6.76}, {"member": "ZrCl₄", "note": "[surface] + ZrCl₄ → [converted surface, 1 Cl] + GaCl₃. In the converted surface, 2 of the surface's own O have changed site. That state's energy includes this, on which the methods can differ much. The whole face can rebuild to a lower form.", "r²SCAN+rVV10": -2.17, "HSE06-D3(BJ)": -2.53, "rev-vdW-DF2": -2.21, "RPBE": -2.38, "ωB97M-V": -2.4}], "agreement": {"margin": 0.03, "all methods but RPBE": {"on_each_member's_sign": {"agree": 11, "disagree": 0}, "on_each_pair's_order": {"agree": 52, "disagree": 2, "too_close_to_tell": 1}}, "all methods": {"on_each_member's_sign": {"agree": 11, "disagree": 0}, "on_each_pair's_order": {"agree": 52, "disagree": 2, "too_close_to_tell": 1}}, "HSE06-D3(BJ) against r²SCAN+rVV10": {"on_each_member's_sign": {"agree": 11, "disagree": 0}, "on_each_pair's_order": {"agree": 52, "disagree": 2, "too_close_to_tell": 1}, "mean_difference": -0.261, "mean_absolute_difference_as_percent_of_the_mean_size": 9.7, "mean_absolute_difference_in_changes_between_members_as_percent_of_their_mean_size": 9.7}, "rev-vdW-DF2 against r²SCAN+rVV10": {"on_each_member's_sign": {"agree": 11, "disagree": 0}, "on_each_pair's_order": {"agree": 54, "disagree": 0, "too_close_to_tell": 1}, "mean_difference": 0.117, "mean_absolute_difference_as_percent_of_the_mean_size": 5.3, "mean_absolute_difference_in_changes_between_members_as_percent_of_their_mean_size": 10.0}, "ωB97M-V against r²SCAN+rVV10": {"on_each_member's_sign": {"agree": 11, "disagree": 0}, "on_each_pair's_order": {"agree": 54, "disagree": 0, "too_close_to_tell": 1}, "mean_difference": -0.236, "mean_absolute_difference_as_percent_of_the_mean_size": 8.8, "mean_absolute_difference_in_changes_between_members_as_percent_of_their_mean_size": 11.2}, "RPBE against r²SCAN+rVV10": {"on_each_member's_sign": {"agree": 11, "disagree": 0}, "on_each_pair's_order": {"agree": 54, "disagree": 0, "too_close_to_tell": 1}, "mean_difference": 0.0727, "mean_absolute_difference_as_percent_of_the_mean_size": 10.1, "mean_absolute_difference_in_changes_between_members_as_percent_of_their_mean_size": 17.5}}}]}